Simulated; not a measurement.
{"formula": "Y2Pt4GaSn3", "space_group": "P-4m2", "property": "electric field gradients and quadrupole couplings", "method": {"name": "r²SCAN", "program": "dft", "known_error": "In our tests on 74 crystals, 83 quadrupole couplings of various elements lay typically 10% from the measured ones, and within 25% four times in five, though small ones can be far off."}, "notes": ["Spin–orbit coupling is left out, which can move the gradients at and beside Pt and Sn. In our tests it moved some heavy elements' by next to nothing, and Bi's in Bi₂Se₃ by over half."], "caution": "Some of these results are doubtful; see the notes after them.", "structure": {"cell": {"a": 4.392, "c": 10.838}, "sites": [["Y", "2g", 0, 0.5, 0.254], ["Pt", "1a", 0, 0, 0], ["Pt", "1b", 0.5, 0.5, 0], ["Pt", "2g", 0, 0.5, 0.6289], ["Ga", "1c", 0.5, 0.5, 0.5], ["Sn", "1d", 0, 0, 0.5], ["Sn", "2g", 0, 0.5, 0.8648]], "relaxed_in": "r²SCAN", "starting_structure": "a guess, made by putting other elements into a known structure and scaling its cell"}, "values": {"sites": null}, "ground_state": {"method": "r²SCAN", "program": "dft", "energy_above_hull_meV_per_atom": 109, "magnetic_order": "none"}, "notes_on_the_results": {"notes": ["The gradients are for atoms at rest. Vzz is the tensor's principal value of largest size, in 10²¹ V/m², and η its asymmetry. A site's number counts its element's sites in the structure's order. None is given as a value, since a gradient at Pt didn't settle.", "At Pt1, Vzz = −0.94 along c and η = 0. A coarser mesh of k-points changes it by 6%.", "The gradient at Pt2 didn't settle, since its Vzz of about −0.75 changes by 0.19 on a coarser mesh of k-points.", "At Pt3, Vzz = −4.22 at right angles to c and η = 0.07.", "By Löwdin's projections, Pt1's d orbitals hold 9.12 electrons, and dxy + dx²−y² − (dxz + dyz)/2 − dz² is +0.01, with z along the axis of Vzz; Pt3's d orbitals hold 9.06 electrons, and dxy + dx²−y² − (dxz + dyz)/2 − dz² is +0.01, with z along the axis of Vzz. These counts move charge from anions to cations, so they compare only between sites with like neighbours, and to about 0.03 electron. A positive imbalance makes Vzz more positive, but uneven p orbitals, which aren't counted, often outweigh it.", "Vzz at other sites: Y +3.09, Ga −2.81, Sn1 −4.97, Sn2 −3.85.", "At another element's site that isn't called unsure, a coarser mesh of k-points may change the gradient by up to a quarter, or by 0.04 × 10²¹ V/m² where it is small."]}, "run_times": {"this_property": ["r²SCAN single point with electric field gradients, 2 runs (10 atoms, 800 eV cutoff): 69 s (968 k-points) and 99 s (1,960 k-points) on 16 vCPUs (AMD EPYC).", "r²SCAN single point (10 atoms, 432 k-points): 45 s on 4 vCPUs (AMD EPYC).", "Together these used 48 vCPU-minutes."]}}